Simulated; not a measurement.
{"formula": "TiTaAl", "space_group": "P6_3/mmc", "property": "phonon spectrum", "method": {"name": "harmonic phonons by finite displacements in r²SCAN", "program": "The DFT code for the forces and phonopy 4.13 for the interpolation, with our own scripts for the force constants and sums", "known_error": "In our tests on crystals that r²SCAN makes metals without moments, the entropy at 298 K was typically 2% from the measured one and at worst 13% too low (13 crystals), the highest optical frequency at Γ, without any longitudinal shift, typically 4% and at worst 14% (14), and the zone's boundary wasn't tested."}, "notes": ["The force constants are from frozen waves at 8 distinct wavevectors, on a superlattice that is at least 10 Å across.", "The electrons are smeared by 0.15 eV, which weakens any anomaly that comes from the Fermi surface.", "The sums over the modes are given whether or not the crystal survives to each temperature, and leave out anharmonicity, thermal expansion and the electrons' part.", "The k-points can move a metal's low modes far: in our tests a denser mesh raised one by half in one metal, and made a large imaginary one real in another.", "An instability that the Fermi surface causes between the calculated wavevectors could be missed, as could a weak one to a uniform strain.", "The Debye temperature is that of a Debye spectrum with the same mean frequency, and can lie far from the usual one, which rests on the sound waves.", "The dispersion's lines are in the reciprocal axes of the conventional cell, and run from Γ up to the wave that doubles the primitive cell. A point with * is interpolated, which is least sure for the lowest branches, and can make a real mode imaginary.", "The values leave out spin–orbit coupling."], "values": {"has_imaginary_modes": false, "highest_frequency_cm-1": 375, "optical_frequencies_at_gamma_cm-1": [122, 122, 130, 163, 163, 185, 185, 200, 205, 339, 339, 359, 361, 361, 361], "frequencies_at_zone_boundary_cm-1": {"A": [86, 86, 86, 86, 138, 138, 191, 191, 191, 191, 239, 239, 305, 305, 355, 355, 355, 355], "M": [98, 103, 126, 134, 135, 138, 157, 166, 171, 200, 245, 276, 336, 342, 357, 358, 358, 359], "L": [122, 122, 131, 131, 136, 136, 173, 173, 226, 226, 267, 267, 303, 303, 341, 341, 364, 364]}, "dispersion_cm-1": {"(ζ, 0, 0)": {"ζ = 0": [0, 0, 0, 122, 122, 130, 163, 163, 185, 185, 199, 205, 339, 339, 359, 361, 361, 362], "ζ = 1/8*": [31, 35, 60, 123, 124, 133, 164, 183, 186, 195, 199, 204, 341, 342, 359, 360, 361, 361], "ζ = 1/4": [60, 67, 106, 127, 127, 138, 164, 182, 185, 201, 216, 230, 343, 350, 356, 358, 359, 361], "ζ = 3/8*": [85, 92, 127, 131, 132, 140, 164, 165, 179, 200, 238, 260, 343, 345, 356, 357, 358, 360], "ζ = 1/2": [98, 103, 126, 134, 135, 138, 157, 166, 171, 200, 245, 276, 336, 342, 357, 358, 358, 359]}, "(ζ, ζ, 0)": {"ζ = 0": [0, 0, 0, 122, 122, 130, 163, 163, 185, 185, 199, 205, 339, 339, 359, 361, 361, 362], "ζ = 1/6*": [68, 78, 116, 127, 130, 139, 175, 177, 178, 202, 230, 231, 341, 349, 355, 358, 359, 365], "ζ = 1/4": [95, 106, 129, 130, 132, 143, 154, 167, 186, 206, 256, 257, 330, 330, 358, 358, 365, 369], "ζ = 1/3*": [110, 123, 123, 128, 128, 145, 145, 162, 188, 212, 268, 268, 319, 319, 358, 358, 369, 372], "ζ = 1/2": [98, 103, 126, 134, 135, 138, 157, 166, 171, 200, 245, 276, 336, 342, 357, 358, 358, 359]}, "(0, 0, ζ)": {"ζ = 0": [0, 0, 0, 122, 122, 130, 163, 163, 185, 185, 199, 205, 339, 339, 359, 361, 361, 362], "ζ = 1/8*": [25, 25, 43, 119, 119, 143, 166, 166, 187, 187, 200, 203, 340, 340, 354, 356, 361, 361], "ζ = 1/4*": [48, 48, 80, 111, 111, 174, 175, 175, 185, 191, 191, 215, 340, 340, 344, 344, 360, 360], "ζ = 3/8*": [69, 69, 100, 100, 111, 163, 185, 185, 193, 193, 212, 233, 317, 319, 350, 350, 358, 358], "ζ = 1/2": [86, 86, 86, 86, 138, 138, 191, 191, 191, 191, 239, 239, 305, 305, 355, 355, 355, 355]}}, "density_of_states": {"bin_width_cm-1": 20, "percent_of_modes": [0, 0, 1, 2, 4, 7, 16, 3, 8, 11, 5, 4, 4, 3, 0, 4, 7, 14, 9]}, "mean_frequency_cm-1": 224, "mean_frequency_by_element_cm-1": {"Ti": 239, "Ta": 131, "Al": 303}, "debye_temperature_of_the_mean_frequency_K": 430, "widest_gap_cm-1": 26, "branch_groups": [{"branches": 12, "range_cm-1": [0, 276], "kinetic_energy_percent": {"Ta": 50, "Ti": 37, "Al": 13}}, {"branches": 6, "range_cm-1": [302, 375], "kinetic_energy_percent": {"Al": 73, "Ti": 26}}], "zero_point_energy_meV_per_atom": 41.7, "vibrational_free_energy_meV_per_atom": {"50 K": 42, "100 K": 39, "200 K": 26, "298 K": 2, "600 K": -110, "1000 K": -318}, "vibrational_entropy_J_per_K_mol_atoms": {"50 K": 1.7, "100 K": 7.2, "200 K": 18.5, "298 K": 26.9, "600 K": 43.4, "1000 K": 55.9}, "isochoric_heat_capacity_J_per_K_mol_atoms": {"50 K": 4.4, "100 K": 12.1, "200 K": 19.8, "298 K": 22.3, "600 K": 24.2, "1000 K": 24.7}, "isochoric_specific_heat_at_298_K_J_per_g_K": 0.262, "mean_on_site_force_constant_N_per_m": {"Ti": 178, "Ta": 200, "Al": 154}, "rms_displacement_along_one_axis_at_298_K_Å": {"Ti": 0.066, "Ta": 0.057, "Al": 0.07}, "rms_displacement_along_one_axis_at_0_K_Å": {"Ti": 0.041, "Ta": 0.028, "Al": 0.048}, "rms_displacement_by_axis_at_298_K_Å": {"Ti": {"c": 0.071, "perpendicular to c": 0.063}, "Ta": {"c": 0.056, "perpendicular to c": 0.057}, "Al": {"c": 0.073, "perpendicular to c": 0.069}}}, "structure": {"cell": {"a": 4.584, "c": 5.455}, "sites": [["Ti", "2c", "1/3", "2/3", 0.25], ["Ta", "2a", 0, 0, 0], ["Al", "2d", "1/3", "2/3", 0.75]], "relaxed_in": "r²SCAN", "starting_structure": "a guess, made by putting other elements into another crystal's structure, and relaxing or resizing it with learned potentials"}, "ground_state": {"method": "r²SCAN", "program": "dft", "energy_above_hull_meV_per_atom": 0, "magnetic_order": "none"}, "notes_on_the_results": {"notes": ["The zone's boundary is listed only where a wave doubles the cell. The softest mode there has 80% of its kinetic energy on Ta and 13% on Ti, and moves the atoms mostly perpendicular to c. Ta moves furthest."]}, "run_times": {"this_property": ["r²SCAN single point (6 atoms, 1,440 k-points): 21 s on 4 vCPUs (Intel Xeon).", "r²SCAN single point, 27 runs: from 21 s (6 atoms, 1,440 k-points) to 3.6 min (24 atoms, 360 k-points) on 16 vCPUs, summing to 38 min.", "phonopy, phonon spectrum and thermal properties from given force constants (6 atoms): 2 s on 4 vCPUs (AMD EPYC).", "phonopy, phonon density of states from given force constants (6 atoms): 2 s on 4 vCPUs (AMD EPYC).", "phonopy, phonon dispersion from given force constants (6 atoms): 2 s on 4 vCPUs (AMD EPYC).", "Together these used 10 vCPU-hours."]}}